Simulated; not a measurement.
{"reaction": "MoF6 + AlH(CH3)2 → MoHF5 + Al(CH3)2F", "what": "Exchange of ligands in the gas: F on Mo changes places with H on the Al of AlH(CH3)2.", "about": "One reaction of two uncharged molecules in the gas. The first is a precursor for atomic layer or chemical vapour deposition, a fragment of one or the product of its earlier exchanges, and the other a co-reactant, etchant, by-product or radical that it may meet. Such reactions run where doses overlap, and are only analogues of those on a surface. The reaction was listed by rule, so the same pair may react faster in another way, and its molecules may never have been made. Each is taken as a monomer, though some, such as BH3 and many of Al's, dimerise. Formulas show which atoms are joined, and no multiple bonds.", "method": {"program": "PySCF 2.15.1, in Gaussian basis sets with density fitting. Elements beyond Kr have scalar-relativistic core potentials, and lighter ones no relativity.", "search": "The learned potential OrbMol-v2 searched each molecule's shapes, conformers and spins. It sought the path from random guesses with the bonds half made, and by drawing the free molecules together, and followed each saddle down on both sides. Isomers of one complex are taken to interconvert freely.", "structures": "The lowest few forms of each molecule and the lowest path's saddles were relaxed in ωB97X-D3(BJ), in def2-TZVP with def2-SVP on C and H. So were that path's intermediates, and the reactants' complex and the deepest one where the potential binds them by over 34 kJ/mol, in one whole spin. That functional also gave the harmonic vibrations (by finite differences), the dipoles, the Mayer bond orders and the Hirshfeld charges, whose free atoms are spherical, spin-restricted Hartree–Fock ones.", "energies": "Single points on those structures in def2-TZVPD, with no counterpoise correction. ωB97M-V is the main method, and each molecule has the spin that is lowest in it. Open shells are unrestricted, and so is a singlet saddle, pair's complex or molecule with a partly filled d shell, where ωB97X-D3(BJ) finds that lower. Those states were tested for stability only in that functional, from which the others start. The d⁰ molecules of Cr, Ru and Os were tested too, unless a doubt says otherwise, but are taken as open shells only where all four functionals prefer that by 8 kJ/mol or more, since exact exchange favours it. Other singlet molecules are restricted and untested. r²SCAN has no exact exchange, and usually puts barriers too low. Spin–orbit coupling is left out, but for the levels of free O, OH and halogen atoms, which are from separate first-order PBE0 runs in our DFT code.", "CCSD(T)": "On restricted Hartree–Fock orbitals with a frozen core, in def2-TZVPP, plus MP2's change on going to def2-QZVPP. It isn't extrapolated to a complete basis. Transition metals' outer s and p shells, and the d shells of Ga to Br and In to I, are correlated in these valence bases with no counterpoise correction, which overbinds their saddles and complexes (by up to 26 kJ/mol, or 39%, in a few tests in MP2).", "thermal_terms": "Ideal gases at 1 bar, of rigid rotors with unscaled harmonic vibrations, each in one conformer. The entropy of modes under about 100 cm⁻¹ is damped by Grimme's formula. All the methods share these terms.", "rates": "Transition-state theory from the free reactants over each saddle, with Eckart's tunnelling. That is in series with their meeting, as hard spheres 5 Å across, and with the products' parting, by detailed balance with such a meeting (or for a single product, with its falling apart at kT/h). They're forward rates, in the limit of high pressure, with any complex in a steady state. An error of 10 kJ/mol changes one eightfold at 300 °C. The shared entropies' error can be tenfold too, and isn't in the spread."}, "known_errors": ["Against measurements on small molecules, ωB97M-V missed three of our five marks. Its reaction enthalpies are off by 7 kJ/mol on average (8%) in 27 cases with no transition metal, which passed, and by 20 (24%) in 14 with one, which missed. Its 16 rates of abstraction are off threefold on average, which passed. Its 12 other rates are off twentyfold, and their changes between like cases by 106%, which missed. The worst are its only two of transition metals: Ti(NMe2)4 with NH3 is ten million times too slow, for no known reason, and Fe(CO)4 with H2, which changes spin, 20,000 times too fast. Its 20 activation energies are off by 7 kJ/mol (42%), which missed. In that order CCSD(T), which lacks that Ti case, is off by 6%, 16%, elevenfold, eightfold and 21%. Four more cases have no calculated rate. Nearly all the rates are of silanes and germanes, and none is of Mo, W, Ru, Rh or Ir, nor of an exchange between centres, a silylation, an addition to an oxo or a transfer of O.", "In 47 random cases with a rate, most of them small, a separate search from other random starts gave one over ten times higher in 1 (2%), by 300,000 times, and over ten times lower in 2.", "DFT refines only the potential's lowest saddle for a stage, unless that fails. "], "molecules": {"MoF6": {"spin": "singlet", "reacting_bonds": ["Mo–F 1.82 Å, order 0.97"], "charges_e": ["Mo +1.15"], "dipole_D": 0.0, "symmetry_number": 24}, "AlH(CH3)2": {"spin": "singlet", "reacting_bonds": ["Al–H 1.59 Å, order 0.94"], "charges_e": ["Al +0.55"], "dipole_D": 0.75, "symmetry_number": 2}, "MoHF5": {"spin": "singlet", "reacting_bonds": ["Mo–H 1.65 Å, order 0.92"], "charges_e": ["Mo +1.06"], "dipole_D": 0.94, "symmetry_number": 1}, "Al(CH3)2F": {"spin": "singlet", "reacting_bonds": ["Al–F 1.67 Å, order 1.06"], "charges_e": ["Al +0.65"], "dipole_D": 1.97, "symmetry_number": 2}}, "reaction_enthalpy_at_298_K_kJ_mol": {"ωB97M-V": -84.3, "PW6B95-D3(BJ)": -82.1, "PBE0-D3(BJ)": -76.6, "r²SCAN-D4": -57.8, "CCSD(T)": -88.7, "range": "30.9 kJ/mol, 40% of their mean size", "signs": "agree"}, "of_which_zero_point_kJ_mol": 7.0, "reaction_entropy_at_298_K_J_mol_K": 25.7, "ωB97M-V_reaction_free_energy_at_1_bar_kJ_mol": {"100 °C": -93.8, "200 °C": -96.2, "300 °C": -98.5, "400 °C": -100.8}, "paths": [{"whole_spin": "singlet", "tries": 88, "path": "The lowest found. A lower one may exist.", "stages": [{"saddle_between": "the reactants' complex and an intermediate with both the old and the new bonds, by descents in DFT", "imaginary_mode_cm-1": "167i", "enthalpy_over_the_free_reactants_at_298_K_kJ_mol": {"ωB97M-V": -3.8, "PW6B95-D3(BJ)": -10.5, "PBE0-D3(BJ)": -6.3, "r²SCAN-D4": -14.5, "CCSD(T)": -5.8, "range": "10.7 kJ/mol, 131% of their mean size", "signs": "agree"}, "of_which_zero_point_kJ_mol": 5.6, "entropy_at_298_K_J_mol_K": -152.7, "parting": ["Mo–F 1.90 Å, order 0.64", "Al–H 1.61 Å, order 0.84"], "forming": ["Mo–H 3.02 Å, order 0.11", "Al–F 2.08 Å, order 0.20"], "charge_on_the_first_reactants_atoms_e": 0.18, "structure_Å": "Mo 0.00 0.00 0.00; F -1.26 1.42 -0.17; F -0.33 -1.08 1.40; F -1.27 -0.94 -0.88; F 0.66 0.71 -1.54; F 0.85 1.15 1.10; F 1.41 -1.11 -0.26; Al -2.50 1.99 1.40; C -4.22 1.64 0.55; H -4.29 0.61 0.16; H -4.42 2.33 -0.29; H -5.05 1.77 1.27; C -1.82 3.79 1.72; H -1.99 4.46 0.86; H -2.32 4.26 2.59; H -0.73 3.80 1.94; H -1.85 0.79 2.25"}, {"imaginary_mode_cm-1": "90i", "enthalpy_over_the_free_reactants_at_298_K_kJ_mol": {"ωB97M-V": -119.5, "PW6B95-D3(BJ)": -122.6, "PBE0-D3(BJ)": -109.8, "r²SCAN-D4": -104.8, "CCSD(T)": -122.1, "range": "17.8 kJ/mol, 15% of their mean size", "signs": "agree"}, "of_which_zero_point_kJ_mol": 12.9, "entropy_at_298_K_J_mol_K": -169.8, "parting": ["Mo–F 2.25 Å, order 0.32", "Al–H 2.16 Å, order 0.08"], "forming": ["Mo–H 1.68 Å, order 0.84", "Al–F 1.74 Å, order 0.73"], "charge_on_the_first_reactants_atoms_e": -0.23, "structure_Å": "Mo 0.00 0.00 0.00; F 1.73 -1.30 0.64; F 0.33 -1.18 -1.36; F -0.78 -1.49 0.82; F 1.46 1.07 -0.13; F -1.40 0.82 0.89; F -0.70 1.08 -1.31; Al 1.48 -1.53 2.34; C 2.33 -0.18 3.44; H 2.73 0.66 2.85; H 3.16 -0.63 4.01; H 1.63 0.23 4.18; C 0.76 -3.24 2.87; H -0.20 -3.11 3.38; H 0.59 -3.89 2.00; H 1.44 -3.76 3.57; H 0.47 0.23 1.60"}], "lowest_complexes_found": [{"what": "the products' complex", "enthalpy_over_the_free_reactants_at_298_K_kJ_mol": {"ωB97M-V": -224.1, "PW6B95-D3(BJ)": -220.8, "PBE0-D3(BJ)": -202.5, "r²SCAN-D4": -178.7, "range": "45.4 kJ/mol, 22% of their mean size", "signs": "agree"}, "entropy_at_298_K_J_mol_K": -164.3, "parting": ["Mo–F 4.41 Å, order 0.00", "Al–H 3.88 Å, order 0.00"], "forming": ["Mo–H 1.63 Å, order 0.87", "Al–F 1.65 Å, order 1.11"], "other_bonds_between_the_two": ["Mo–C 2.21 Å, order 0.95", "F–Al 1.72 Å, order 0.78"], "charge_on_the_first_reactants_atoms_e": -0.47}, {"what": "an intermediate with both the old and the new bonds", "enthalpy_over_the_free_reactants_at_298_K_kJ_mol": {"ωB97M-V": -122.1, "PW6B95-D3(BJ)": -128.3, "PBE0-D3(BJ)": -118.0, "r²SCAN-D4": -118.2, "range": "10.3 kJ/mol, 8% of their mean size", "signs": "agree"}, "entropy_at_298_K_J_mol_K": -154.4, "parting": ["Mo–F 2.19 Å, order 0.34", "Al–H 1.88 Å, order 0.19"], "forming": ["Mo–H 1.73 Å, order 0.74", "Al–F 1.76 Å, order 0.67"], "other_bonds_between_the_two": ["Mo–Al 3.06 Å, order 0.14"], "charge_on_the_first_reactants_atoms_e": -0.16}, {"what": "the reactants' complex", "enthalpy_over_the_free_reactants_at_298_K_kJ_mol": {"ωB97M-V": -18.3, "PW6B95-D3(BJ)": -23.3, "PBE0-D3(BJ)": -19.8, "r²SCAN-D4": -27.6, "range": "9.3 kJ/mol, 42% of their mean size", "signs": "agree"}, "entropy_at_298_K_J_mol_K": -139.9, "parting": ["Mo–F 1.86 Å, order 0.74", "Al–H 1.59 Å, order 0.95"], "forming": ["Mo–H 4.71 Å, order 0.00", "Al–F 2.21 Å, order 0.13"], "charge_on_the_first_reactants_atoms_e": 0.2}]}], "rates": {"°C": [100, 200, 300, 400], "log10_rate_constant_cm3_per_molecule_and_s": {"ωB97M-V": [-14.0, -14.0, -13.9, -13.9], "PW6B95-D3(BJ)": [-13.0, -13.2, -13.3, -13.4], "PBE0-D3(BJ)": [-13.6, -13.7, -13.7, -13.7], "r²SCAN-D4": [-12.5, -12.8, -13.0, -13.1], "CCSD(T)": [-13.7, -13.7, -13.7, -13.7], "range": [1.5, 1.2, 0.9, 0.8]}, "ωB97M-V_log10_chance_per_collision": [-4.5, -4.5, -4.5, -4.5], "ωB97M-V_limited_at_300_°C_by": "a saddle", "ωB97M-V_tunnelling_factor_at_the_highest_saddle": [1.0, 1.0, 1.0, 1.0]}, "doubts": ["Some of these results are doubtful; see the notes after them."], "notes_on_the_results": {"doubts": ["Its highest saddle lies below the free reactants in electronic energy, where transition-state theory overstates the rate.", "At 100 °C and 1 bar a complex's free energy in ωB97M-V is 69 kJ/mol under both the free reactants' and the products'. So once collisions have cooled it the pair can be held there, and the products may come far more slowly than this rate, which counts only free reactants."]}, "run_times": ["search over shapes, conformers and spins, with the learned potential OrbMol-v2, 4 runs (7 to 10 atoms): 15 to 35 s each on 4 vCPUs (AMD EPYC).", "ωB97X-D3(BJ) relaxations and vibrations, and single points in four functionals, in PySCF, 2 runs (7 atoms): 222 to 287 s each on 8 vCPUs (AMD EPYC, Intel Xeon).", "ωB97X-D3(BJ) relaxations and vibrations, and single points in four functionals, in PySCF, 2 runs (10 atoms): 106 to 127 s each on 4 vCPUs (AMD EPYC).", "search for a reaction's path, with the learned potential OrbMol-v2 (17 atoms): 613 s on 16 vCPUs (AMD EPYC).", "ωB97X-D3(BJ) single points along a path, and a saddle search from its top, in PySCF (17 atoms): 4,396 s on 16 vCPUs (AMD EPYC).", "ωB97X-D3(BJ) saddle search and vibrations, and single points in four functionals, in PySCF (17 atoms): 911 s on 16 vCPUs (AMD EPYC).", "ωB97X-D3(BJ) relaxation of a complex, its vibrations, and single points in four functionals, in PySCF, 3 runs (17 atoms): 1,147 to 2,759 s each on 16 vCPUs (AMD EPYC).", "CCSD(T) in a triple-zeta basis, and MP2 in that and a quadruple-zeta one, in PySCF, 2 runs (17 atoms): 5,889 to 7,700 s each on 32 vCPUs (AMD EPYC).", "CCSD(T) in a triple-zeta basis, and MP2 in that and a quadruple-zeta one, in PySCF (7 atoms): 585 s on 16 vCPUs (AMD EPYC).", "CCSD(T) in a triple-zeta basis, and MP2 in that and a quadruple-zeta one, in PySCF (10 atoms): 158 s on 4 vCPUs (AMD EPYC).", "CCSD(T) in a triple-zeta basis, and MP2 in that and a quadruple-zeta one, in PySCF, 2 runs (7 to 10 atoms): 176 to 765 s each on 8 vCPUs (AMD EPYC)."]}